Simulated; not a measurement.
{"material": "P6₃/mmc La(0001) on P2₁/c Ag₂SiS₃(10-1)", "family": "metals on semiconductors and insulators", "design": {"substrate": "Ag2SiS3", "film": "La", "fit": 1}, "method": "One abrupt interface between two stoichiometric slabs in vacuum, at 0 K, with the film strained to the substrate. Indices are on the axes of each space group's standard setting. Each crystal was relaxed beforehand in r²SCAN+rVV10 in VASP. The learned potential PET-MAD ranked its faces and endings, and with D3 chose the arrangement, and but for magnetic metals and some other magnets set the film's thinning and inner displacements and each slab's far face, which DFT holds as they are. r²SCAN+rVV10 in our DFT code (PAW, 480 eV, dipole correction) relaxed up to 6 Å on each side of the interface, and the same atoms of each slab alone, for up to three pairs of endings. The values are those of the pair with the highest work of separation less the cost of its two cuts, which is the potential's less what the bare slabs gain in DFT. Band edges are those of the unstrained bulk crystals in HSE06, plus any spin–orbit shift from r²SCAN in VASP, lined up by the atoms' potentials in each slab's middle, and followed to the interface along any field there.", "check_against_measurements": {"summary": "The barriers were compared with published measurements on 249 pairs, whatever face was measured and with a pair's two barriers related by its measured gap, and were 0.45 eV off for electrons and 0.53 for holes (root mean square), with the largest misses on wide gaps. Their differences between two substrates under one metal beat predicting none, though for electrons only narrowly without the gaps of over 5 eV, but those between two metals on one substrate didn't: they were 0.44 eV off against 0.38, though 70% of those measured at 0.2 eV or more had the right sign. The works were compared with those of 62 pairs, mostly from liquid drops on ceramics or glass and then raised by 28% (the median by which the solid metals' calculated surface energies exceed their liquids' measured surface tensions), and were 0.76 J/m² too high on average, most of all on nitrides, SiC and diamond, and their differences were worse than predicting none (1.04 against 0.54 J/m²). The dipole is unchecked. Where two metals' barriers were calculated to differ by 0.65 eV or more, the measured difference was typically a third of that, so a ranking of metals is the calculation's, and may not hold in real contacts. The 25 electron barriers that were calculated at 0.6 eV or less, with 1.5 eV or more for holes, were 0.5 eV too low on average. About a fifth of the library was added after this comparison: most of its magnets, ordered alloys and semimetals, every crystal of over 24 atoms, and those with Pr, Nd or a noble gas. Eleven electron barriers with those metals, seven of them Cr's, were then 0.77 eV off, or 0.43 without Cr on BN, which was 2.2 eV too low. Three more were stopped unfinished.", "properties": {"electron barrier": {"bar": "missed, with an error in a change of substrate of 0.63 eV, against a bar of 0.40 and 1.31 for predicting no change", "least_change_taken_as_resolved": "0.65 eV"}, "hole barrier": {"bar": "missed, with an error in a change of substrate of 0.80 eV, against a bar of 0.40 and 1.71 for predicting no change", "least_change_taken_as_resolved": "0.8 eV"}}, "failed": {"a barrier's change between two metals on one substrate": "an error of 0.44 eV, against a bar of 0.40 and 0.38 for predicting no change", "work of separation": "an error in a change of 1.04 J/m², against a bar of 0.45 and 0.54 for predicting no change"}}, "known_limit": "Against measurements of liquid metals on crystals with a gap, this method's works of separation did worse than predicting no change. They are those of ideal, clean faces, and can be many times the measured ones, above all on diamond, SiC and nitrides.", "warnings": ["Nothing tests how far the two crystals would react in time, or whether this interface could be grown. Other faces, endings or oxygen contents can give very different values."], "caution": "Some of these results are doubtful; see the notes after them.", "substrate": {"formula": "Ag2SiS3", "space_group": "P2_1/c", "lattice_lengths_A": [6.587, 6.612, 13.043], "face": "(10-1)", "cells_in_the_ending": 1, "outer_planes_before_relaxing": "Ag, S₂ at 0.7 Å, SiS at 1.4 Å, Ag₂ at 2.5 Å (the cut goes through a plane of S₃, and leaves it partly filled, with S₂)", "on_the_relaxed_bare_face": "each element's outermost atom lies at a depth of 0.0 Å for S, 0.1 Å for Ag and 0.8 Å for Si", "hse06_gap_eV": 2.51, "r2scan_rvv10_gap_without_spin_orbit_coupling_eV": 1.82, "spin_orbit_coupling_included": true, "bare_ionisation_energy_eV": 6.55, "bare_electron_affinity_eV": 4.04}, "film": {"formula": "La", "space_group": "P6_3/mmc", "lattice_lengths_A": [3.75, 3.75, 11.956], "face": "(0001)", "cells_in_the_ending": 1, "outer_planes_before_relaxing": "La, La at 3.0 Å", "note": "The lattice lengths are the unstrained crystal's, and the bare levels the strained film's.", "bare_work_function_eV": 3.33}, "fit": "6 cells of La(0001) on 1 of Ag₂SiS₃(10-1), with [1-100] along [010], in 76.3 Å² and 96 atoms; the film is strained by +2.6% and +1.8% in the plane and −2.2% along its normal", "values": {"electron_barrier_eV": 0.76, "hole_barrier_eV": 1.75, "work_of_separation_J_per_m2": 2.08, "shortest_distance_across_A": 2.76, "interface_dipole_eV": -1.47}, "standard_errors": {}, "definitions": {"electron_barrier_eV": "The substrate's conduction edge less the Fermi level.", "hole_barrier_eV": "The Fermi level less the substrate's valence edge.", "work_of_separation_J_per_m2": "The energy to part the interface into two relaxed slabs, with the film still strained.", "shortest_distance_across_A": "The shortest distance between an atom of the substrate and one of the film.", "interface_dipole_eV": "How far joining raises the film's levels against the substrate's, from where a common vacuum level puts them."}, "search": ["the learned potential PET-MAD, with D3's dispersion, relaxed 32 placings, and has a work of separation of 2.07 J/m² for this one", "Ag₂SiS₃ ends, before relaxing and in one cell of its face, in Ag, S₂ at 0.7 Å, SiS at 1.4 Å, Ag₂ at 2.5 Å (the cut goes through a plane of S₃, and leaves it partly filled, with S₂)", "La ends, before relaxing and in one cell of its face, in La, La at 3.0 Å"], "other_endings": [], "bonding": "shortest distance across 2.76 Å (La–S, the film's atom first); contacts within 1.17 times their covalent radii and 0.7 Å of both atoms' shortest: La–S 14.4 per nm² at 2.76–3.33 Å, La–Si 2.6 per nm² at 2.92–3.26 Å, La–Ag 14.4 per nm² at 3.10–3.39 Å", "structure": {"cell_A": [[6.612, 0.0, 0.0], [0.0, 11.539, 0.0], [0.0, 0.0, 43.2]], "symbols": "Ag S S S Si Ag Ag Ag Si S S S S S S Si Ag Ag Ag Ag Si S S S S S S Si Ag Ag Ag Ag Si S S S S S S Si Ag Ag Ag Ag Si S S S S S S Si Ag Ag Ag Ag Si S S S S S S Si Ag Ag Ag Si S S S Ag La La La La La La La La La La La La La La La La La La La La La La La La", "substrate_atoms": 72, "positions_from_the_learned_potential_A": [[2.66, 9.86, 6.89], [4.88, 8.89, 6.81], [4.2, 0.82, 6.77], [0.83, 11.3, 7.45], [5.29, 10.81, 7.56], [3.35, 1.84, 8.83], [3.8, 8.37, 9.13], [0.91, 3.63, 9.91], [0.85, 11.02, 9.59], [5.34, 10.75, 9.79], [5.0, 3.42, 9.98], [5.48, 6.8, 10.15], [1.85, 9.32, 10.35], [1.56, 1.22, 10.57], [2.25, 5.5, 10.79], [4.41, 5.21, 10.91], [3.84, 0.48, 11.33], [0.19, 8.0, 11.92], [6.21, 2.49, 12.12], [2.57, 9.78, 12.76], [2.28, 5.27, 12.98], [4.44, 4.98, 13.1], [4.98, 9.27, 13.32], [4.6, 1.23, 13.54], [1.29, 3.56, 13.67], [1.68, 7.07, 13.89], [1.13, 11.35, 14.1], [5.59, 11.06, 14.22], [5.88, 6.56, 14.44], [3.08, 2.45, 15.2], [3.53, 8.25, 15.3], [0.73, 4.15, 16.05], [1.03, 11.18, 16.27], [5.48, 10.89, 16.39], [4.94, 3.64, 16.61], [5.32, 7.14, 16.83], [2.01, 9.47, 16.96], [1.63, 1.44, 17.18], [2.18, 5.72, 17.39], [4.33, 5.43, 17.52], [4.04, 0.93, 17.73], [0.22, 8.36, 18.49], [6.39, 2.62, 18.59], [2.57, 10.05, 19.35], [2.28, 5.55, 19.56], [4.44, 5.26, 19.68], [4.98, 9.55, 19.9], [4.6, 1.51, 20.12], [1.29, 3.84, 20.25], [1.68, 7.34, 20.47], [1.13, 0.09, 20.68], [5.59, 11.34, 20.81], [5.88, 6.84, 21.02], [3.31, 2.87, 21.8], [3.33, 8.76, 21.8], [0.48, 3.79, 22.6], [1.03, 11.52, 22.85], [5.51, 11.3, 23.0], [4.89, 3.77, 23.71], [4.97, 7.51, 23.28], [1.99, 9.86, 23.79], [1.86, 1.72, 23.64], [2.14, 5.63, 23.69], [4.31, 5.73, 24.17], [2.46, 0.6, 25.87], [0.79, 7.74, 23.53], [5.42, 0.45, 25.73], [2.05, 4.95, 25.8], [4.88, 6.11, 26.23], [0.46, 3.55, 26.45], [1.54, 6.93, 26.58], [3.9, 9.57, 25.77], [6.33, 3.48, 36.43], [4.13, 3.49, 33.71], [4.62, 5.27, 30.85], [4.22, 3.3, 26.85], [6.33, 7.33, 36.43], [4.13, 7.34, 33.71], [5.18, 9.21, 30.62], [3.68, 7.52, 28.3], [3.02, 5.41, 36.43], [0.82, 5.41, 33.71], [1.41, 7.52, 30.83], [0.27, 5.49, 28.62], [6.33, 11.17, 36.43], [4.13, 11.18, 33.71], [4.95, 1.77, 30.62], [3.95, 11.22, 28.46], [3.02, 9.25, 36.43], [0.82, 9.26, 33.71], [1.59, 10.95, 30.59], [0.56, 9.5, 26.81], [3.02, 1.56, 36.43], [0.82, 1.57, 33.71], [1.9, 3.36, 30.75], [0.67, 1.46, 28.31]], "relaxed_positions_A": [[2.66, 9.86, 6.89], [4.88, 8.89, 6.81], [4.2, 0.82, 6.77], [0.83, 11.3, 7.45], [5.29, 10.81, 7.56], [3.35, 1.84, 8.83], [3.8, 8.37, 9.13], [0.91, 3.63, 9.91], [0.85, 11.02, 9.59], [5.34, 10.75, 9.79], [5.0, 3.42, 9.98], [5.48, 6.8, 10.15], [1.85, 9.32, 10.35], [1.56, 1.22, 10.57], [2.25, 5.5, 10.79], [4.41, 5.21, 10.91], [3.84, 0.48, 11.33], [0.19, 8.0, 11.92], [6.21, 2.49, 12.12], [2.57, 9.78, 12.76], [2.28, 5.27, 12.98], [4.44, 4.98, 13.1], [4.98, 9.27, 13.32], [4.6, 1.23, 13.54], [1.29, 3.56, 13.67], [1.68, 7.07, 13.89], [1.13, 11.35, 14.1], [5.59, 11.06, 14.22], [5.88, 6.56, 14.44], [3.08, 2.45, 15.2], [3.53, 8.25, 15.3], [0.73, 4.15, 16.05], [1.03, 11.18, 16.27], [5.48, 10.89, 16.39], [4.94, 3.64, 16.61], [5.32, 7.14, 16.83], [2.01, 9.47, 16.96], [1.63, 1.44, 17.18], [2.18, 5.72, 17.39], [4.33, 5.43, 17.52], [4.04, 0.93, 17.73], [0.22, 8.36, 18.49], [6.39, 2.62, 18.59], [2.57, 10.05, 19.35], [2.28, 5.55, 19.56], [4.44, 5.26, 19.68], [4.98, 9.55, 19.9], [4.6, 1.51, 20.12], [1.29, 3.84, 20.25], [1.68, 7.34, 20.47], [1.13, 0.09, 20.68], [5.59, 11.34, 20.81], [5.88, 6.84, 21.02], [3.34, 2.88, 21.85], [3.27, 8.83, 21.87], [0.53, 3.87, 22.63], [1.02, 11.56, 22.87], [5.49, 11.32, 23.0], [4.92, 3.83, 23.69], [5.0, 7.57, 23.24], [2.0, 9.94, 23.87], [1.81, 1.78, 23.64], [2.15, 5.67, 23.79], [4.34, 5.79, 24.17], [2.58, 0.72, 25.88], [0.82, 7.8, 23.55], [5.6, 0.62, 25.8], [2.06, 5.05, 25.92], [4.88, 6.14, 26.22], [0.46, 3.64, 26.41], [1.53, 7.1, 26.56], [4.15, 9.67, 25.81], [6.03, 3.5, 36.74], [3.83, 3.5, 34.02], [4.8, 5.27, 30.99], [4.23, 3.38, 26.92], [6.03, 7.34, 36.74], [3.83, 7.35, 34.02], [5.1, 9.16, 31.03], [3.73, 7.62, 28.32], [2.72, 5.42, 36.74], [0.52, 5.43, 34.02], [1.52, 7.43, 31.16], [0.31, 5.63, 28.6], [6.03, 11.19, 36.74], [3.83, 11.2, 34.02], [4.91, 1.69, 31.01], [4.06, 11.26, 28.47], [2.72, 9.26, 36.74], [0.52, 9.27, 34.02], [1.53, 10.98, 30.96], [0.73, 9.72, 26.94], [2.72, 1.57, 36.74], [0.52, 1.58, 34.02], [1.77, 3.41, 31.13], [0.85, 1.69, 28.43]], "largest_force_eV_per_A": 0.078}, "notes_on_the_results": {"warnings": ["Ag₂SiS₃'s bare levels, and so the dipole, are those of its partly filled plane, and may be far from a real surface's. So may the line-up, where the crystals hardly bond.", "The joined cell has rearranged, moving an atom of Ag in Ag₂SiS₃ by 3.6 Å, and another search could end elsewhere.", "The crystals have begun to react or mix, and the values include that. These atoms have lost at least half of their shortest bonds to their own crystal, and are bonded to the other: 2 Ag of Ag₂SiS₃ (from S to La) and 1 S of Ag₂SiS₃ (from Si to La)."]}, "run_times": ["structure search with the learned potential PET-MAD and D3 (96 atoms): 321 s on 16 vCPUs (AMD EPYC).", "r²SCAN+rVV10 potentials and edges of a bulk crystal in our DFT code (24 atoms): 13 s on 16 vCPUs (AMD EPYC).", "HSE06 band edges of a bulk crystal in our DFT code (24 atoms): 30 s on 60 vCPUs (AMD EPYC).", "r²SCAN+rVV10 relaxation of a slab in our DFT code, 2 runs (72 to 96 atoms): 97 to 683 s each on 16 vCPUs (AMD EPYC, Intel Xeon).", "r²SCAN+rVV10 single point of a slab in our DFT code, 2 runs (24 to 96 atoms): 232 to 1,808 s each on 16 vCPUs (Intel Xeon).", "r²SCAN+rVV10 single point of a slab in our DFT code (72 atoms): 84 s on 16 vCPUs (AMD EPYC).", "r²SCAN+rVV10 relaxation of a slab in our DFT code (24 atoms): 209 s on 16 vCPUs (Intel Xeon)."]}